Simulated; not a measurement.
{"formula": "Cs6NiSi2S8", "space_group": "P-1", "property": "Bader charges", "method": {"name": "r²SCAN+rVV10, with Bader's analysis of the density", "program": "our DFT code", "known_error": "In our tests on over 100 crystals, our DFT code's and VASP's mean charges of an element differed by 0.01 e in the median, and by about 0.3 e at most, in perchlorates, where our DFT code's match a calculation with all the electrons."}, "notes": ["Sites are numbered by element in the order of the structure's list, and are given only where an element's atoms differ by 0.05 e or more.", "A Bader charge is not an oxidation state: in a salt it's usually smaller, and in an alloy it also counts how the atoms share the space.", "Our own script averages the atoms' charges, and gives any maximum of the density on a bond between two like atoms of a non-metal or metalloid to those atoms.", "The remaining notes are on the crystal's structure and ground state.", "The gap in r²SCAN+rVV10 is typically 20 to 30% too narrow, by our tests."], "structure": {"cell": {"a": 7.482, "b": 8.169, "c": 9.521, "alpha": 88.12, "beta": 89.63, "gamma": 73.02}, "sites": [["Cs", "2i", 0.1892, 0.1805, 0.519], ["Cs", "2i", 0.2608, 0.2825, 0.0222], ["Cs", "2i", 0.339, 0.6364, 0.347], ["Ni", "1a", 0, 0, 0], ["Si", "2i", 0.2138, 0.7552, 0.7763], ["S", "2i", 0.0269, 0.0217, 0.23], ["S", "2i", 0.1554, 0.5367, 0.7001], ["S", "2i", 0.2327, 0.7545, 0.0011], ["S", "2i", 0.4467, 0.7993, 0.675]], "relaxed_in": "r²SCAN+rVV10", "starting_structure": "a guess, made by putting other elements into another crystal's structure, and relaxing or resizing it with learned potentials"}, "values": {"mean_charges_e": {"Cs": 0.81, "Ni": 0.54, "Si": 2.69, "S": -1.35}, "charges_of_unlike_sites_e": {"S1": -1.24, "S2": -1.46, "S3": -1.23, "S4": -1.46}, "mean_basin_volumes_Å3": {"Cs": 39.0, "Ni": 13.7, "Si": 5.8, "S": 35.8}}, "ground_state": {"method": "r²SCAN+rVV10", "program": "our DFT code", "energy_above_hull_meV_per_atom": 4, "magnetic_order": "none"}, "run_times": {"this_property": ["Our DFT code, r²SCAN+rVV10 single point with Bader charges (17 atoms, 72 k-points): 23 s on 16 vCPUs (AMD EPYC)."]}}